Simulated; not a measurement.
{"series": "Adsorption of the chlorosilanes on fluorinated bixbyite In₂O₃(111), with 3.4 bridging F per nm²", "what_changes": "the number of Cl", "about": "These values are gathered from the members' own records, and the series may have further members that aren't given here. A pair of members is compared in the methods that have both. The methods disagree on it if two put it in opposite orders, each by more than any stated margin, and it's otherwise too close to tell if one is within that margin. Signs are counted likewise. A percentage is null where the mean size is within the margin. Agreement between methods doesn't show that they're right.", "quantities": [{"quantity": "adsorption energy, in eV", "methods_and_checks": ["Plane-wave PAW DFT, with one adsorbate in a periodic slab's cell. A learned potential proposed the poses, r²SCAN+rVV10 relaxed the best, and the other functionals took its lowest structure, which they relaxed again on metals and left as it was elsewhere, so another form may be lower in them. Each value is for the lowest structure found in which the adsorbate stays whole, counted from the clean slab and the free adsorbate, and is negative for binding. A member that reacted in every start, or in effect in its lowest structure, is missing. Reactions weren't searched for and no barrier was calculated, so a member with no remark on a lower product may be only metastable too. Members can also differ in their cell, as each one's coverage shows, and unlike surfaces in their slab's thickness and in how fully they're ended."], "members": [{"member": "SiH2Cl2", "note": "0.6 per nm²; Si bonded to the surface's F at 1.62 Å, with 1 Si–Cl bond much stretched, with 1 In–F bond of the slab opened; the search also met a lower product of a reaction, at -1.82 eV in r²SCAN+rVV10; its class is unchecked against measurements; its own record has a doubt", "r²SCAN+rVV10": -1.5, "rev-vdW-DF2": -1.12, "RPBE-D3": -0.87, "HSE06-D3": -1.58, "ωB97M-V": -1.47}, {"member": "SiHCl3", "note": "0.6 per nm²; Si bonded to the surface's O at 1.69 Å; the search also met a lower product of a reaction, at -1.60 eV in r²SCAN+rVV10; that product may have a partly filled band, so its energy may depend more than usual on the coverage; its class is unchecked against measurements; its own record has a doubt", "r²SCAN+rVV10": -1.05, "rev-vdW-DF2": -0.63, "RPBE-D3": -0.34, "HSE06-D3": -1.16, "ωB97M-V": -1.0}, {"member": "SiCl4", "note": "0.6 per nm²; Si bonded to the surface's F at 1.64 Å, with 2 In–F bonds of the slab opened; the search also met a lower product of a reaction, at -1.98 eV in r²SCAN+rVV10; its class is unchecked against measurements", "r²SCAN+rVV10": -1.08, "rev-vdW-DF2": -0.68, "RPBE-D3": -0.37, "HSE06-D3": -1.17, "ωB97M-V": -1.09}], "agreement": {"margin": 0.05, "all methods": {"on_each_member's_sign": {"agree": 3, "disagree": 0}, "on_each_pair's_order": {"agree": 2, "disagree": 0, "too_close_to_tell": 1}}, "rev-vdW-DF2 against r²SCAN+rVV10": {"on_each_member's_sign": {"agree": 3, "disagree": 0}, "on_each_pair's_order": {"agree": 2, "disagree": 0, "too_close_to_tell": 1}, "mean_difference": 0.4, "mean_absolute_difference_as_percent_of_the_mean_size": 33.1, "mean_absolute_difference_in_changes_between_members_as_percent_of_their_mean_size": 8.9}, "RPBE-D3 against r²SCAN+rVV10": {"on_each_member's_sign": {"agree": 3, "disagree": 0}, "on_each_pair's_order": {"agree": 2, "disagree": 0, "too_close_to_tell": 1}, "mean_difference": 0.683, "mean_absolute_difference_as_percent_of_the_mean_size": 56.5, "mean_absolute_difference_in_changes_between_members_as_percent_of_their_mean_size": 17.8}, "HSE06-D3 against r²SCAN+rVV10": {"on_each_member's_sign": {"agree": 3, "disagree": 0}, "on_each_pair's_order": {"agree": 2, "disagree": 0, "too_close_to_tell": 1}, "mean_difference": -0.0933, "mean_absolute_difference_as_percent_of_the_mean_size": 7.7, "mean_absolute_difference_in_changes_between_members_as_percent_of_their_mean_size": 6.7}, "ωB97M-V against r²SCAN+rVV10": {"on_each_member's_sign": {"agree": 3, "disagree": 0}, "on_each_pair's_order": {"agree": 2, "disagree": 0, "too_close_to_tell": 1}, "mean_difference": 0.0233, "mean_absolute_difference_as_percent_of_the_mean_size": 2.5, "mean_absolute_difference_in_changes_between_members_as_percent_of_their_mean_size": 13.3}}}]}